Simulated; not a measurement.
{"formula": "Ta2Nb3", "space_group": "C2/m", "property": "Bader charges", "method": {"name": "r²SCAN, with Bader's analysis of the density", "program": "our DFT code", "known_error": "In our tests on over 100 crystals, our DFT code's and VASP's mean charges of an element differed by 0.01 e in the median, and by about 0.3 e at most, in perchlorates, where our DFT code's match a calculation with all the electrons."}, "notes": ["A Bader charge is not an oxidation state: in a salt it's usually smaller, and in an alloy it also counts how the atoms share the space.", "Our own script averages the atoms' charges, and gives any maximum of the density on a bond between two like atoms of a non-metal or metalloid to those atoms.", "Electrons between the atoms, as in an electride, count as an atom's unless the density has a maximum there.", "The values leave out spin–orbit coupling."], "structure": {"cell": {"a": 14.029, "b": 4.659, "c": 5.733, "beta": 105.82}, "sites": [["Ta", "4i", 0.1014, 0, 0.1564], ["Ta", "4i", 0.3032, 0, 0.4562], ["Nb", "4i", 0.0991, 0, 0.6519], ["Nb", "4i", 0.2967, 0, 0.9468], ["Nb", "4i", 0.496, 0, 0.2451]], "relaxed_in": "r²SCAN", "starting_structure": "a guess, made by putting other elements into another crystal's structure, and relaxing or resizing it with learned potentials"}, "values": {"mean_charges_e": {"Ta": -0.11, "Nb": 0.07}, "mean_basin_volumes_Å3": {"Ta": 18.9, "Nb": 17.4}}, "ground_state": {"method": "r²SCAN", "program": "our DFT code", "energy_above_hull_meV_per_atom": 0, "magnetic_order": "none"}, "run_times": {"this_property": ["Our DFT code, r²SCAN single point with Bader charges (10 atoms, 576 k-points): 18 s on 16 vCPUs (AMD EPYC)."]}}